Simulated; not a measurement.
{"reaction": "TiHCl3 + AlH3 → TiH2Cl2 + AlH2Cl", "what": "Exchange of ligands in the gas: Cl on Ti changes places with H on the Al of AlH3.", "about": "One reaction of two uncharged molecules in the gas. The first is a precursor for atomic layer or chemical vapour deposition, a fragment of one or the product of its earlier exchanges, and the other a co-reactant, etchant, by-product or radical that it may meet. Such reactions run where doses overlap, and are only analogues of those on a surface. The reaction was listed by rule, so the same pair may react faster in another way, and its molecules may never have been made. Each is taken as a monomer, though some, such as BH3 and many of Al's, dimerise. Formulas show which atoms are joined, and no multiple bonds.", "method": {"program": "PySCF 2.15.1, in Gaussian basis sets with density fitting. Elements beyond Kr have scalar-relativistic core potentials, and lighter ones no relativity.", "search": "The learned potential OrbMol-v2 searched each molecule's shapes, conformers and spins. It sought the path from random guesses with the bonds half made, and by drawing the free molecules together, and followed each saddle down on both sides. Isomers of one complex are taken to interconvert freely.", "structures": "The lowest few forms of each molecule and the lowest path's saddles were relaxed in ωB97X-D3(BJ), in def2-TZVP with def2-SVP on C and H. So were that path's intermediates, and the reactants' complex and the deepest one where the potential binds them by over 34 kJ/mol, in one whole spin. That functional also gave the harmonic vibrations (by finite differences), the dipoles, the Mayer bond orders and the Hirshfeld charges, whose free atoms are spherical, spin-restricted Hartree–Fock ones.", "energies": "Single points on those structures in def2-TZVPD, with no counterpoise correction. ωB97M-V is the main method, and each molecule has the spin that is lowest in it. Open shells are unrestricted, and so is a singlet saddle, pair's complex or molecule with a partly filled d shell, where ωB97X-D3(BJ) finds that lower. Those states were tested for stability only in that functional, from which the others start. The d⁰ molecules of Cr, Ru and Os were tested too, unless a doubt says otherwise, but are taken as open shells only where all four functionals prefer that by 8 kJ/mol or more, since exact exchange favours it. Other singlet molecules are restricted and untested. r²SCAN has no exact exchange, and usually puts barriers too low. Spin–orbit coupling is left out, but for the levels of free O, OH and halogen atoms, which are from separate first-order PBE0 runs in our DFT code.", "CCSD(T)": "On restricted Hartree–Fock orbitals with a frozen core, in def2-TZVPP, plus MP2's change on going to def2-QZVPP. It isn't extrapolated to a complete basis. Transition metals' outer s and p shells, and the d shells of Ga to Br and In to I, are correlated in these valence bases with no counterpoise correction, which overbinds their saddles and complexes (by up to 26 kJ/mol, or 39%, in a few tests in MP2).", "thermal_terms": "Ideal gases at 1 bar, of rigid rotors with unscaled harmonic vibrations, each in one conformer. The entropy of modes under about 100 cm⁻¹ is damped by Grimme's formula. All the methods share these terms.", "rates": "Transition-state theory from the free reactants over each saddle, with Eckart's tunnelling. That is in series with their meeting, as hard spheres 5 Å across, and with the products' parting, by detailed balance with such a meeting (or for a single product, with its falling apart at kT/h). They're forward rates, in the limit of high pressure, with any complex in a steady state. An error of 10 kJ/mol changes one eightfold at 300 °C. The shared entropies' error can be tenfold too, and isn't in the spread."}, "known_errors": ["Against measurements on small molecules, ωB97M-V missed three of our five marks. Its reaction enthalpies are off by 7 kJ/mol on average (8%) in 27 cases with no transition metal, which passed, and by 20 (24%) in 14 with one, which missed. Its 16 rates of abstraction are off threefold on average, which passed. Its 12 other rates are off twentyfold, and their changes between like cases by 106%, which missed. The worst are its only two of transition metals: Ti(NMe2)4 with NH3 is ten million times too slow, for no known reason, and Fe(CO)4 with H2, which changes spin, 20,000 times too fast. Its 20 activation energies are off by 7 kJ/mol (42%), which missed. In that order CCSD(T), which lacks that Ti case, is off by 6%, 16%, elevenfold, eightfold and 21%. Four more cases have no calculated rate. Nearly all the rates are of silanes and germanes, and none is of Mo, W, Ru, Rh or Ir, nor of an exchange between centres, a silylation, an addition to an oxo or a transfer of O.", "In 47 random cases with a rate, most of them small, a separate search from other random starts gave one over ten times higher in 1 (2%), by 300,000 times, and over ten times lower in 2.", "DFT refines only the potential's lowest saddle for a stage, unless that fails. "], "molecules": {"TiHCl3": {"spin": "singlet", "reacting_bonds": ["Ti–Cl 2.16 Å, order 1.17"], "dipole_D": 0.0, "symmetry_number": 3}, "AlH3": {"spin": "singlet", "reacting_bonds": ["Al–H 1.59 Å, order 0.95"], "charges_e": ["Al +0.49"], "dipole_D": 0.0, "symmetry_number": 6}, "TiH2Cl2": {"spin": "singlet", "reacting_bonds": ["Ti–H 1.67 Å, order 0.97"], "dipole_D": 0.38, "symmetry_number": 2}, "AlH2Cl": {"spin": "singlet", "reacting_bonds": ["Al–Cl 2.10 Å, order 1.18"], "charges_e": ["Al +0.52"], "dipole_D": 1.3, "symmetry_number": 2}}, "reaction_enthalpy_at_298_K_kJ_mol": {"ωB97M-V": 24.9, "PW6B95-D3(BJ)": 34.3, "PBE0-D3(BJ)": 35.6, "r²SCAN-D4": 41.4, "CCSD(T)": 38.4, "range": "16.5 kJ/mol, 47% of their mean size", "signs": "agree"}, "of_which_zero_point_kJ_mol": 0.5, "reaction_entropy_at_298_K_J_mol_K": 19.0, "ωB97M-V_reaction_free_energy_at_1_bar_kJ_mol": {"100 °C": 17.6, "200 °C": 15.3, "300 °C": 13.0, "400 °C": 10.7}, "paths": [{"whole_spin": "singlet", "tries": 64, "path": "The lowest found. A lower one may exist.", "stages": [{"no_barrier": "On the potential the free reactants can fall together into the products' complex with no barrier. ωB97X-D3(BJ) single points at 16 places on that approach, from +0 to -135 kJ/mol over those molecules in their lowest spins, show none over 4 kJ/mol, though one between two of them wouldn't show, and that functional and basis tend to bind more than ωB97M-V does."}], "lowest_complexes_found": [{"what": "the reactants' complex", "enthalpy_over_the_free_reactants_at_298_K_kJ_mol": {"ωB97M-V": -107.5, "PW6B95-D3(BJ)": -133.1, "PBE0-D3(BJ)": -133.3, "r²SCAN-D4": -135.7, "range": "28.2 kJ/mol, 22% of their mean size", "signs": "agree"}, "entropy_at_298_K_J_mol_K": -164.7, "parting": ["Ti–Cl 2.19 Å, order 1.18", "Al–H 1.66 Å, order 0.59"], "forming": ["Ti–H 1.93 Å, order 0.36", "Al–Cl 3.85 Å, order 0.00"], "other_bonds_between_the_two": ["Ti–Al 2.48 Å, order 0.65", "Ti–H 1.93 Å, order 0.36", "H–Al 1.66 Å, order 0.59"], "charge_on_the_first_reactants_atoms_e": -0.19}, {"what": "the products' complex", "enthalpy_over_the_free_reactants_at_298_K_kJ_mol": {"ωB97M-V": -111.8, "PW6B95-D3(BJ)": -115.6, "PBE0-D3(BJ)": -122.0, "r²SCAN-D4": -116.6, "range": "10.2 kJ/mol, 9% of their mean size", "signs": "agree"}, "entropy_at_298_K_J_mol_K": -137.5, "parting": ["Ti–Cl 3.98 Å, order 0.03", "Al–H 1.74 Å, order 0.43"], "forming": ["Ti–H 1.79 Å, order 0.50", "Al–Cl 2.09 Å, order 1.18"], "other_bonds_between_the_two": ["Ti–Al 2.71 Å, order 0.46", "Ti–H 1.81 Å, order 0.49"], "charge_on_the_first_reactants_atoms_e": -0.13}]}], "rates": {"no_saddle": "The methods enter only by the reaction's free energy, so their agreement says nothing of the rate's error.", "°C": [100, 200, 300, 400], "log10_rate_constant_cm3_per_molecule_and_s": {"ωB97M-V": [-11.9, -11.1, -10.6, -10.2], "PW6B95-D3(BJ)": [-13.2, -12.1, -11.4, -10.9], "PBE0-D3(BJ)": [-13.4, -12.3, -11.5, -11.0], "r²SCAN-D4": [-14.2, -12.9, -12.1, -11.4], "CCSD(T)": [-13.8, -12.6, -11.8, -11.2], "range": [2.3, 1.8, 1.5, 1.2]}, "ωB97M-V_log10_chance_per_collision": [-2.6, -1.8, -1.3, -1.0], "ωB97M-V_limited_at_300_°C_by": "the products' parting, so this is only a ceiling, and the need to line up can make the real rate far lower"}, "run_times": ["search over shapes, conformers and spins, with the learned potential OrbMol-v2, 4 runs (4 to 5 atoms): 13 to 32 s each on 4 vCPUs (AMD EPYC, Intel Xeon).", "ωB97X-D3(BJ) relaxations and vibrations, and single points in four functionals, in PySCF (5 atoms): 83 s on 8 vCPUs (AMD EPYC).", "ωB97X-D3(BJ) relaxations and vibrations, and single points in four functionals, in PySCF, 3 runs (4 to 5 atoms): 15 to 83 s each on 4 vCPUs (AMD EPYC, Intel Xeon).", "search for a reaction's path, with the learned potential OrbMol-v2 (9 atoms): 117 s on 16 vCPUs (Intel Xeon).", "ωB97X-D3(BJ) single points along a path, in PySCF (9 atoms): 271 s on 8 vCPUs (Intel Xeon).", "ωB97X-D3(BJ) relaxation of a complex, its vibrations, and single points in four functionals, in PySCF, 2 runs (9 atoms): 830 to 890 s each on 8 vCPUs (Intel Xeon).", "CCSD(T) in a triple-zeta basis, and MP2 in that and a quadruple-zeta one, in PySCF (5 atoms): 206 s on 8 vCPUs (Intel Xeon).", "CCSD(T) in a triple-zeta basis, and MP2 in that and a quadruple-zeta one, in PySCF, 3 runs (4 to 5 atoms): 7 to 156 s each on 4 vCPUs (AMD EPYC)."]}